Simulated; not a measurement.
{"formula": "MgSb2Se4", "space_group": "C2/m", "property": "orbital make-up of the electronic states", "method": {"name": "r²SCAN+rVV10, with Löwdin's projections of the states", "program": "our DFT code", "known_error": "In our tests on 61 crystals, our DFT code and VASP agreed within 0.05 eV on a centre and 1 point on a share nine times in ten, but another choice of orbitals often changes a share by 10 to 60% of itself, and typically moves a centre by 0.1 eV, or by 0.3 for an early metal's d and 0.7 for a metal's p."}, "notes": ["Our DFT code projects the states on free atoms' orbitals, made orthogonal by Löwdin's method, and our own script averages over energy, so counts and shares are approximate.", "A shell's centre is the mean energy of the middle 80% of its filled states, over all its element's atoms, and its marks are the means around their 10% and 90% points. Its count includes its share of the bonds, so a formally empty shell has one too.", "Energies are from the valence-band top, and states are counted down to −17 eV. A shell may have gaps between its marks, so its centre is a mean and needn't be a level. Weight in a distant band can pull a mark far out, and the centre too.", "The shares of the highest filled and the lowest empty state are means over any states that are degenerate with them. Those within 0.3 eV can differ, since a flatter band nearby can outweigh that state.", "The rest of the states lies in shells that aren't named, such as most elements' outer s, or in no orbital, as between the atoms. Most metals' empty p shells aren't projected on, so their neighbours' counts and shares take in part of that weight.", "These states are calculated without spin–orbit coupling, which would split Sb 5p and Se 4p.", "The remaining notes are on the crystal's structure and ground state.", "Without spin–orbit coupling, a narrow gap in r²SCAN+rVV10 of a compound of Sb, Te, Hg or Tl can be too wide as well as too narrow."], "structure": {"cell": {"a": 13.222, "b": 3.961, "c": 7.781, "beta": 103.13}, "sites": [["Mg", "2a", 0, 0, 0], ["Sb", "4i", 0.2646, 0, 0.7604], ["Se", "4i", 0.1194, 0, 0.3365], ["Se", "4i", 0.3784, 0, 0.0831]], "relaxed_in": "r²SCAN+rVV10", "starting_structure": "a guess, made by putting other elements into another crystal's structure, and relaxing or resizing it with learned potentials"}, "values": {"filled_shells": {"Sb 5s": {"electrons_per_atom": 1.9, "centre_eV": -8.53, "lower_mark_eV": -13.1, "upper_mark_eV": -1.5}, "Sb 5p": {"electrons_per_atom": 2.5, "centre_eV": null, "lower_mark_eV": null, "upper_mark_eV": -1.9}, "Se 4p": {"electrons_per_atom": 4.7, "centre_eV": -2.7, "lower_mark_eV": -5.4, "upper_mark_eV": -1.0}}, "shares_within_0.3_eV_of_the_valence_band_top_percent": {"Se 4p": 74, "Sb 5s": 15, "Sb 5p": 8, "the rest": 3}, "shares_within_0.3_eV_of_the_conduction_band_bottom_percent": {"Sb 5p": 63, "Se 4p": 18, "Sb 5s": 3, "the rest": 16}, "shares_of_the_highest_filled_state_percent": {"Se 4p": 75, "Sb 5s": 15, "Sb 5p": 8, "the rest": 2}, "shares_of_the_lowest_empty_state_percent": {"Sb 5p": 67, "Se 4p": 12, "Sb 5s": 3, "the rest": 18}}, "ground_state": {"method": "r²SCAN+rVV10", "program": "our DFT code", "energy_above_hull_meV_per_atom": 9, "magnetic_order": "none"}, "notes_on_the_results": {"notes": ["Part of Sb 5p lies far down, among the s bands, which pull its lower mark down to −11.1 eV, and can pull its centre too, which comes out at −4.21 eV, so neither is given as a value."]}, "run_times": {"this_property": ["Our DFT code, r²SCAN+rVV10 single point with density of states (7 atoms, 196 k-points, 1,800-point k-mesh for the density of states): 29 s on 16 vCPUs (AMD EPYC)."]}}